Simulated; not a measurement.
{"material": "P4/mmm CoPt(100) on P4₂/nmc HfO₂(100)", "family": "metals on semiconductors and insulators", "design": {"substrate": "HfO2 P4_2/nmc", "film": "CoPt", "fit": 1}, "method": "One abrupt interface between two stoichiometric slabs in vacuum, at 0 K, with the film strained to the substrate. Indices are on the axes of each space group's standard setting. Each crystal was relaxed beforehand in r²SCAN+rVV10 in VASP. The learned potential PET-MAD ranked its faces and endings, and with D3 chose the arrangement, and but for magnetic metals and some other magnets set the film's thinning and inner displacements and each slab's far face, which DFT holds as they are. r²SCAN+rVV10 in our DFT code (PAW, 480 eV, dipole correction) relaxed up to 6 Å on each side of the interface, and the same atoms of each slab alone, for up to three pairs of endings. The values are those of the pair with the highest work of separation less the cost of its two cuts, which is the potential's less what the bare slabs gain in DFT. Band edges are those of the unstrained bulk crystals in HSE06, plus any spin–orbit shift from r²SCAN in VASP, lined up by the atoms' potentials in each slab's middle, and followed to the interface along any field there.", "check_against_measurements": {"summary": "The barriers were compared with published measurements on 249 pairs, whatever face was measured and with a pair's two barriers related by its measured gap, and were 0.45 eV off for electrons and 0.53 for holes (root mean square), with the largest misses on wide gaps. Their differences between two substrates under one metal beat predicting none, though for electrons only narrowly without the gaps of over 5 eV, but those between two metals on one substrate didn't: they were 0.44 eV off against 0.38, though 70% of those measured at 0.2 eV or more had the right sign. The works were compared with those of 62 pairs, mostly from liquid drops on ceramics or glass and then raised by 28% (the median by which the solid metals' calculated surface energies exceed their liquids' measured surface tensions), and were 0.76 J/m² too high on average, most of all on nitrides, SiC and diamond, and their differences were worse than predicting none (1.04 against 0.54 J/m²). The dipole is unchecked. Where two metals' barriers were calculated to differ by 0.65 eV or more, the measured difference was typically a third of that, so a ranking of metals is the calculation's, and may not hold in real contacts. The 25 electron barriers that were calculated at 0.6 eV or less, with 1.5 eV or more for holes, were 0.5 eV too low on average. About a fifth of the library was added after this comparison: most of its magnets, ordered alloys and semimetals, every crystal of over 24 atoms, and those with Pr, Nd or a noble gas. Eleven electron barriers with those metals, seven of them Cr's, were then 0.77 eV off, or 0.43 without Cr on BN, which was 2.2 eV too low. Three more were stopped unfinished.", "properties": {"electron barrier": {"bar": "missed, with an error in a change of substrate of 0.63 eV, against a bar of 0.40 and 1.31 for predicting no change", "least_change_taken_as_resolved": "0.65 eV"}, "hole barrier": {"bar": "missed, with an error in a change of substrate of 0.80 eV, against a bar of 0.40 and 1.71 for predicting no change", "least_change_taken_as_resolved": "0.8 eV"}}, "failed": {"a barrier's change between two metals on one substrate": "an error of 0.44 eV, against a bar of 0.40 and 0.38 for predicting no change", "work of separation": "an error in a change of 1.04 J/m², against a bar of 0.45 and 0.54 for predicting no change"}}, "known_limit": "Against measurements of liquid metals on crystals with a gap, this method's works of separation did worse than predicting no change. They are those of ideal, clean faces, and can be many times the measured ones, above all on diamond, SiC and nitrides.", "warnings": ["Nothing tests how far the two crystals would react in time, or whether this interface could be grown. Other faces, endings or oxygen contents can give very different values."], "substrate": {"formula": "HfO2", "space_group": "P4_2/nmc", "lattice_lengths_A": [3.564, 3.564, 5.152], "face": "(100)", "cells_in_the_ending": 1, "outer_planes_before_relaxing": "HfO₂, HfO₂ at 1.8 Å", "on_the_relaxed_bare_face": "each element's outermost atom lies at a depth of 0.0 Å for O and 0.3 Å for Hf", "hse06_gap_eV": 6.3, "r2scan_rvv10_gap_without_spin_orbit_coupling_eV": 5.16, "spin_orbit_coupling_included": true, "bare_ionisation_energy_eV": 7.19, "bare_electron_affinity_eV": 0.88}, "film": {"formula": "CoPt", "space_group": "P4/mmm", "lattice_lengths_A": [2.672, 2.672, 3.711], "face": "(100)", "cells_in_the_ending": 1, "outer_planes_before_relaxing": "Co, Pt at 1.3 Å, Co at 2.7 Å", "on_the_relaxed_bare_face": "each element's outermost atom lies at a depth of 0.0 Å for Co and 1.2 Å for Pt", "note": "The lattice lengths are the unstrained crystal's, and the bare levels the strained film's.", "bare_work_function_eV": 4.32}, "fit": "2 cells of CoPt(100) on 1 of HfO₂(100), with [001] along [010], in 18.4 Å² and 53 atoms; the film is strained by −3.6% and −4.0% in the plane and +4.2% along its normal", "values": {"electron_barrier_eV": 2.41, "hole_barrier_eV": 3.89, "work_of_separation_J_per_m2": 2.19, "shortest_distance_across_A": 1.94, "interface_dipole_eV": 1.03}, "standard_errors": {}, "definitions": {"electron_barrier_eV": "The substrate's conduction edge less the Fermi level.", "hole_barrier_eV": "The Fermi level less the substrate's valence edge.", "work_of_separation_J_per_m2": "The energy to part the interface into two relaxed slabs, with the film still strained.", "shortest_distance_across_A": "The shortest distance between an atom of the substrate and one of the film.", "interface_dipole_eV": "How far joining raises the film's levels against the substrate's, from where a common vacuum level puts them."}, "search": ["the learned potential PET-MAD, with D3's dispersion, relaxed 32 placings of 2 pairs of endings, and has a work of separation of 2.65 J/m² for this one", "HfO₂ ends, before relaxing and in one cell of its face, in HfO₂, HfO₂ at 1.8 Å", "CoPt ends, before relaxing and in one cell of its face, in Co, Pt at 1.3 Å, Co at 2.7 Å", "CoPt's (100) is (110) on the fcc-like axes that are often used for it", "the potential has no spin, and was given Ni in place of Co", "in the search, ferromagnetic CoPt kept its bulk's structure throughout"], "other_endings": ["in the same DFT with CoPt ending in Pt, Co at 1.3 Å, Pt at 2.7 Å, which ranks 0.38 J/m² behind: electron barrier 2.31 eV, hole barrier 4.00 eV, dipole +1.76 eV and work of separation 1.88 J/m², with a bare work function of 4.95 eV for CoPt and Pt–O nearest across (its joined cell's furthest atom, of O, moved 0.28 Å)"], "bonding": "shortest distance across 1.94 Å (Co–O, the film's atom first); contacts within 1.17 times their covalent radii and 0.7 Å of both atoms' shortest: Co–O 10.9 per nm² at 1.94–1.97 Å, Pt–Hf 5.4 per nm² at 3.31 Å", "structure": {"cell_A": [[3.564, 0.0, 0.0], [0.0, 5.152, 0.0], [0.0, 0.0, 46.08]], "symbols": "Hf O O Hf O O Hf O O Hf O O Hf O O Hf O O Hf O O Hf O O Hf O O Hf O O Hf O O Pt Co Pt Co Pt Co Pt Co Pt Co Pt Co Pt Co Pt Co Pt Co Pt Co", "substrate_atoms": 33, "positions_from_the_learned_potential_A": [[3.56, 2.05, 7.19], [1.78, 0.91, 6.85], [1.78, 3.34, 6.92], [1.78, 4.68, 8.46], [0.0, 0.69, 8.7], [3.56, 3.31, 8.75], [0.0, 2.52, 10.68], [1.78, 1.57, 10.67], [1.78, 4.14, 10.52], [1.78, 0.0, 12.36], [0.0, 1.04, 12.36], [0.0, 3.61, 12.36], [0.0, 2.58, 14.14], [1.78, 1.54, 14.14], [1.78, 4.11, 14.14], [1.78, 0.0, 15.92], [0.0, 1.04, 15.92], [0.0, 3.61, 15.92], [0.0, 2.58, 17.7], [1.78, 1.54, 17.7], [1.78, 4.11, 17.7], [1.78, 0.0, 19.48], [0.0, 1.04, 19.48], [0.0, 3.61, 19.48], [0.0, 2.56, 21.22], [1.78, 1.53, 21.29], [1.78, 4.11, 21.28], [1.78, 5.04, 23.14], [0.0, 1.0, 23.11], [3.56, 3.59, 23.04], [0.01, 2.45, 24.74], [1.78, 1.31, 24.83], [1.77, 3.82, 24.83], [0.04, 2.58, 39.23], [1.82, 1.29, 37.84], [0.04, 2.58, 36.45], [1.82, 1.29, 35.05], [0.04, 2.58, 33.66], [1.82, 1.29, 32.27], [0.04, 2.58, 30.88], [1.82, 1.29, 29.49], [0.04, 2.58, 28.1], [1.82, 1.29, 26.71], [0.04, 0.01, 39.23], [1.82, 3.87, 37.84], [0.04, 0.01, 36.45], [1.82, 3.87, 35.05], [0.04, 0.01, 33.66], [1.82, 3.87, 32.27], [0.04, 0.01, 30.88], [1.82, 3.87, 29.49], [0.04, 0.01, 28.1], [1.82, 3.87, 26.71]], "relaxed_positions_A": [[3.56, 2.05, 7.19], [1.78, 0.91, 6.85], [1.78, 3.34, 6.92], [1.78, 4.68, 8.46], [0.0, 0.69, 8.7], [3.56, 3.31, 8.75], [0.0, 2.52, 10.68], [1.78, 1.57, 10.67], [1.78, 4.14, 10.52], [1.78, 0.0, 12.36], [0.0, 1.04, 12.36], [0.0, 3.61, 12.36], [0.0, 2.58, 14.14], [1.78, 1.54, 14.14], [1.78, 4.11, 14.14], [1.78, 0.0, 15.92], [0.0, 1.04, 15.92], [0.0, 3.61, 15.92], [0.0, 2.58, 17.7], [1.78, 1.54, 17.7], [1.78, 4.11, 17.7], [1.78, 0.0, 19.48], [0.0, 1.04, 19.48], [0.0, 3.61, 19.48], [0.0, 2.56, 21.24], [1.78, 1.55, 21.26], [1.78, 4.13, 21.27], [1.78, 5.04, 23.15], [0.0, 1.01, 23.08], [3.56, 3.6, 23.05], [0.01, 2.44, 24.74], [1.78, 1.31, 24.82], [1.78, 3.82, 24.83], [0.02, 2.57, 39.17], [1.81, 1.28, 37.78], [0.02, 2.57, 36.39], [1.81, 1.28, 34.99], [0.02, 2.57, 33.6], [1.81, 1.28, 32.21], [0.02, 2.57, 30.84], [1.8, 1.28, 29.49], [0.02, 2.58, 28.05], [1.81, 1.29, 26.79], [0.02, -0.0, 39.17], [1.81, 3.86, 37.78], [0.02, -0.0, 36.39], [1.81, 3.86, 34.99], [0.02, -0.0, 33.6], [1.81, 3.86, 32.21], [0.02, -0.0, 30.87], [1.8, 3.87, 29.49], [0.02, 0.0, 28.11], [1.81, 3.87, 26.77]], "largest_force_eV_per_A": 0.041}, "run_times": ["structure search with the learned potential PET-MAD and D3 (53 atoms): 117 s on 16 vCPUs (AMD EPYC).", "r²SCAN+rVV10 potentials and edges of a bulk crystal in our DFT code (6 atoms): 4 s on 16 vCPUs (AMD EPYC).", "HSE06 band edges of a bulk crystal in our DFT code (6 atoms): 7 s on 16 vCPUs (AMD EPYC).", "r²SCAN+rVV10 relaxation of a slab in our DFT code, 3 runs (33 to 53 atoms): 33 to 775 s each on 16 vCPUs (AMD EPYC).", "r²SCAN+rVV10 single point of a slab in our DFT code, 5 runs (20 to 53 atoms): 33 to 977 s each on 16 vCPUs (AMD EPYC).", "r²SCAN+rVV10 relaxation of a slab in our DFT code, 2 runs (20 atoms): 355 to 417 s each on 16 vCPUs (Intel Xeon)."]}